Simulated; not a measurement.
{"film": "amorphous In–Zn oxide (In:Zn = 1:1)", "defect": "one F in place of an O", "series": "F atoms in place of O in amorphous In–Zn oxide (In:Zn = 1:1), from site to site", "method": "Plane-wave PAW DFT in our DFT code, at the one k-point (¼, ¼, ¼) and at the film's own fixed lattice. r²SCAN found the structures, with the middle of a smooth cutoff at 330 eV in the searches and then at 540 eV. HSE06, DD-PBE0 and HISS are single points at those structures, at 510 eV. DD-PBE0 has 1/ε∞ = 0.248 of exact exchange, by the film's calculated ε∞, and HISS is a double range-separated hybrid. An even number of electrons was relaxed without spin, and then tested for a lower magnetic state in r²SCAN, but not in the hybrids. \"HSE06, relaxed\" is no single point, but has each structure converged again in HSE06. At each charge DFT relaxed starting structures about the site. Where a first round of those gave a form of the wanted sort, with an even number of electrons, a learned potential proposed more. The lowest form of that sort was taken, which needn't be the lowest in the cell. Where hops were searched, it then settled, step by step, into any lower minimum that it reaches with its charge kept, either over less than 0.2 eV or, if that minimum is no hop away, by a way no higher than its lowest hop. The film wasn't annealed about it. At +1 it's the ion F⁻ at the chosen O's site, or within 2.5 Å of it. At −1, r²SCAN searched for a form that traps two further electrons on metals, of which one lies within 4.2 Å of that site or of the ion. Where there is none, or the level (+1/−1) lies over the conduction edge, it's a shallow donor as far as this search shows, and any such trap is at most metastable. Its starts had the ion at or beside its site, so that form and level are for an ion that has had no time to diffuse away. Parting into a neutral vacancy and a distant ion is often lower, and is estimated apart, where both were calculated. That adds the vacancy's formation energy to that of the added ion that is its cell's lowest in r²SCAN, with no interaction or barrier. Charge 0 wasn't searched, since all three traps of one electron that we tested gave it to the band in a larger cell. A hop moves the defect by over 1.5 Å, or changes which anions are bonded to each other. It keeps its charge all the way, and in r²SCAN has a barrier back of at least 0.15 eV. Ways on which the charge leaves for a band weren't aimed at, and don't count. A move of under 2.5 Å counts only if the ion both loses a metal and gains one. Changing places with an O was hardly searched. A hop may only cross the void that it's in, and leaving that can take several times as much, so the lowest doesn't show how mobile it is. Its hops were aimed at places between the film's atoms. Most leave its own site vacant, though an O may move in. Those by way of a second vacancy, which may be far lower, weren't searched. A hop's barrier is r²SCAN's highest saddle over the start, with no zero-point energy or correction for images. Where it has several, those within 0.1 eV of that one were tested too, and some lower ones, as where its prefactor is large. Its rate adds the waiting time over any of them that lengthens the wait by a quarter or more in some method. An untested one may still be the slowest. A rate is along that one way, and counts no time in any minimum but the start. A hop's end may fall further. A single hop may be undone, so these aren't the activation energies of diffusion. Climbing-image nudged elastic bands (NEBs) ran towards the likeliest neighbouring minima. A saddle was sought at each hump, and any that converged was relaxed down both sides, until saddles, or NEBs with no hump, joined the two ends, or a few rounds had run. The lowest hops found are given, with each sort of end in turn. Rates are from harmonic transition-state theory with quantum modes and no thermal expansion, times Skodje and Truhlar's tunnelling factor for a parabolic barrier. A prefactor is one saddle's rate divided by exp(−barrier/kT), so it includes the zero-point energy, which the barrier leaves out. Every method's rate has r²SCAN's prefactor, in which any other mode within 15 cm⁻¹ of zero counts as 15. The modes are the whole cell's, at the lower cutoff. Structures and charges are r²SCAN's. A way that was still unjoined after a few rounds of NEBs was dropped, unless those put it under every joined hop, in which case more were run. In, Ga and Zn count as bonded to O, F or N within 2.65, 2.35 and 2.5 Å, and to Cl within 0.35 more. Two anions are bonded within 2.1 Å, or 2.3 with Cl. A metal's count of O leaves out an added O₂. Its bond to O is broken or made if it passes that length by 0.15 Å on both sides.", "film's_making": "The film is modelled by 7 cubic, periodic and stoichiometric cells of 162 atoms, with no surface and no hydrogen of their own. A learned potential cooled each from a melt, at 10 K/ps from 1,900 to 700 K, at no pressure. 5 more of this film's cells were dropped for beginning to crystallise. r²SCAN relaxed the cells to zero pressure, though a cube keeps a shear stress of about 1 GPa, and aged them: it put a vacancy (neutral, and +2) or a proton at each O, or a hydride beside each metal atom, relaxed, undid that and relaxed again, and kept any form that was over 0.04 eV lower with no O–O or metal–metal bond. A wider search can still find lower ones. A sputtered or ALD film isn't made so, and its structure may differ.", "known_errors": "At 14 sites of seven such defects in two compositions, r²SCAN's search was repeated with about twice the starts and paths. Two, of F and Cl in an O's place, found lower starts and hadn't ended. Of the others' 14 lowest barriers, eight stayed within 0.05 eV, and six fell, by 3 to 23%, so a lower hop is often missed. Converged again in cells four times as large, in r²SCAN at the lower cutoff, 13 barriers moved by 0.06 eV (root mean square; 4% of their mean), and one of them by about 20%. Another, which moves 26 atoms, didn't converge there. At the same structures, 94 r²SCAN barriers, none of them O₂'s, differed in VASP by 0.05 eV (root mean square; 4% of their mean), and the oxide ion's by 9%. Against the RPA at the same structures, 131 barriers of F, Cl, N₂ and the oxide ion differed by 8% in r²SCAN, 4% in HSE06, 5% in DD-PBE0 and 14% in HISS (root mean squares, over their mean of 1.3 eV). These defects' prefactors weren't tested, and nor was the harmonic approximation.", "lab_check": "We know of no measured barrier or rate that is surely this defect's, so these values are unchecked.", "cell": {"atoms": "In36 Zn36 O90", "side_Å": 12.68, "film's_density_g/cm³": 6.32}, "site": "cell 3, site 139 (In3Zn), an O that was chosen at random, apart from its cell's others", "charges": [{"charge": "+1", "start": {"it_is": "a fluoride ion", "its_anions": [{"atom": "F", "its_metals_(and_how_many_O_each_has)": "Zn at 2.06 Å (4 O), In at 2.23 Å (5 O), In at 2.26 Å (5 O)", "Bader_charge_e": -0.8}]}, "search": "36 relaxations at neighbouring places, 32 NEBs and 26 saddles, some of which may be the same", "hops": [{"hop": "F moves to another place", "its_move_Å": 2.58, "its_metals": {"kept": "none", "lost": "In2Zn", "gained": "InZn2"}, "from_its_site_at_the_start_and_the_end_Å": [0.4, 2.4], "an_O_ends_within_1_Å_of_where_it_was": true, "saddles_on_the_way": 3, "film's_change": {"furthest_move": "O by 2.86 Å", "move_over_0.5_Å": "12 O, 1 F, 2 In and 2 Zn", "bonds_broken": "6 In–O and 7 Zn–O", "bonds_made": "8 In–O and 4 Zn–O"}, "saddle": {"its_unstable_mode_moves_most": "O", "its_anions": [{"atom": "F", "its_metals_(and_how_many_O_each_has)": "Zn at 2.06 Å (4 O), In at 2.26 Å (5 O), Zn at 2.35 Å (4 O)", "Bader_charge_e": -0.82}], "moving_O's_metals": "Zn at 1.94 Å (4 O), In at 2.10 Å (6 O), Zn at 2.22 Å (4 O), Zn at 2.25 Å (5 O), In at 2.60 Å (6 O)", "atoms_within_3.5_Å_of_the_moving_O_xyz": "O 0.00 0.00 0.00; Zn -1.08 1.56 0.40; In 1.16 -1.60 -0.70; Zn 0.25 -0.72 2.08; Zn -1.95 -1.13 0.10; In 0.77 1.47 -2.00; F 2.01 0.26 1.67; O -1.04 -2.32 -1.18; O -2.80 0.61 -0.02; O 1.16 -0.52 -2.59; O 1.29 -2.24 1.33; O -1.13 2.25 -1.47; O -0.37 2.17 2.05; O -1.47 -2.15 1.80; Zn -0.63 -1.46 -2.88"}, "end": {"it_is": "a fluoride ion", "its_anions": [{"atom": "F", "its_metals_(and_how_many_O_each_has)": "Zn at 2.00 Å (3 O), In at 2.21 Å (5 O), Zn at 2.29 Å (4 O)", "Bader_charge_e": -0.81}]}, "end_over_the_start_eV": {"r²SCAN": 0.92, "HSE06": 1.14, "DD-PBE0": 1.14, "HISS": 1.48}, "barrier_eV": {"r²SCAN": 1.66, "HSE06": 1.97, "DD-PBE0": 1.97, "HISS": 2.45, "HSE06, relaxed": 1.97}, "barrier's_range_across_methods": {"eV": 0.8, "percent_of_their_mean": 40}, "notes": ["At the end, relaxing in HSE06 led to another structure, with a move of 0.6 Å, so that has no value.", "It has no rates, as the start or the saddle has another imaginary mode, or the saddle none.", "Much of the cell rearranges on the way, so its barrier and prefactor may depend strongly on the cell's size."]}], "barriers_of_the_other_hops_that_were_found,_in_r²SCAN_at_the_lower_cutoff_eV": [2.12, 2.14, 2.69, 2.91, 3.04, 3.31, 3.68], "notes": ["While its hops were searched, it settled 0.21 eV under the first search's lowest form, in r²SCAN, and they start from there.", "r²SCAN's search also met a minimum 0.30 eV under the start, with the defect 3.9 Å away and 14 of the atoms moved by over 0.5 Å. That may be a gain of the film's own."]}], "note_on_the_runs": "A run of rough relaxations has up to four, with the time of all and the steps of the longest.", "run_times": ["rough r²SCAN relaxations of a search, in our DFT code, 10 runs (162 atoms): 255 to 2,203 s each on 4 vCPUs (AMD EPYC, AMD EPYC 9755, Intel Xeon).", "rough r²SCAN bands, with their saddles and descents, in our DFT code, 32 runs (162 atoms): 188 to 6,299 s each on 4 vCPUs (AMD EPYC, AMD EPYC 9755, Intel Xeon).", "r²SCAN saddle search and single point, in our DFT code (162 atoms): 238 s on 8 vCPUs (AMD EPYC).", "single points in HSE06, DD-PBE0, HISS, with the search for lower states, in our DFT code, 2 runs (162 atoms): 38 s each on one H100.", "HSE06 saddle search and single point, in our DFT code (162 atoms): 45 s on one H100.", "r²SCAN relaxation and single point, in our DFT code (162 atoms): 180 s on 8 vCPUs (AMD EPYC).", "HSE06 relaxation and single point, in our DFT code (162 atoms): 24 s on one H100.", "the whole cell's rough r²SCAN force constants, by finite differences, in our DFT code, 2 runs (162 atoms): 180 to 253 s each on one H100."]}